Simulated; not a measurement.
{"formula": "Ag3Ga", "space_group": "Pmmn", "property": "orbital make-up of the electronic states", "method": {"name": "r²SCAN, with Löwdin's projections of the states", "program": "our DFT code", "known_error": "In our tests on 61 crystals, our DFT code and VASP agreed within 0.05 eV on a centre and 1 point on a share nine times in ten, but another choice of orbitals often changes a share by 10 to 60% of itself, and typically moves a centre by 0.1 eV, or by 0.3 for an early metal's d and 0.7 for a metal's p."}, "notes": ["Our DFT code projects the states on free atoms' orbitals, made orthogonal by Löwdin's method, and our own script averages over energy, so counts and shares are approximate.", "A shell's centre is the mean energy of the middle 80% of its filled states, over all its element's atoms, and its marks are the means around their 10% and 90% points. Its count includes its share of the bonds, so a formally empty shell has one too.", "Energies are from the Fermi level, and states are counted down to −12 eV, or −17 for Ga 4s and Ga 4p. A shell may have gaps between its marks, so its centre is a mean and needn't be a level. Weight in a distant band can pull a mark far out, and the centre too.", "Densities of states are of both spins, and are converged to about 5%, except beside narrow peaks and in dips. Those at the Fermi level are averaged over about 0.1 eV, so beside a steep edge they take in its tail.", "The rest of the states lies in shells that aren't named, such as most elements' outer s, or in no orbital, as between the atoms. Most metals' empty p shells aren't projected on, so their neighbours' counts and shares take in part of that weight."], "caution": "The crystal's structure or ground state is in some doubt; see the notes after the results.", "values": {"filled_shells": {"Ag 4d": {"electrons_per_atom": 9.8, "centre_eV": -5.06, "lower_mark_eV": -6.3, "upper_mark_eV": -3.7}, "Ga 4s": {"electrons_per_atom": 1.5, "centre_eV": -6.37, "lower_mark_eV": -8.7, "upper_mark_eV": -1.2}, "Ga 4p": {"electrons_per_atom": 2.6, "centre_eV": -3.25, "lower_mark_eV": -6.5, "upper_mark_eV": -0.5}}, "states_at_the_fermi_level_per_eV_per_atom": 0.31, "mean_states_per_eV_per_atom_in_ranges_from_the_fermi_level": {"−1.5 to 0 eV": 0.3, "−0.3 to 0 eV": 0.3, "0 to 0.3 eV": 0.31, "0 to 1.5 eV": 0.25}, "shares_at_the_fermi_level_percent": {"Ga 4p": 47, "Ag 4d": 15, "Ga 4s": 10, "the rest": 29}, "states_at_the_fermi_level_per_eV_per_atom_of_its_element": {"Ag 4d": 0.061, "Ga 4s": 0.12, "Ga 4p": 0.59}}, "structure": {"origin_choice": 2, "cell": {"a": 4.669, "b": 5.772, "c": 5.019}, "sites": [["Ag", "2a", 0.25, 0.25, 0.1567], ["Ag", "4e", 0.25, 0.0009, 0.6661], ["Ga", "2b", 0.25, 0.75, 0.1756]], "relaxed_in": "r²SCAN", "starting_structure": "a guess, made by putting other elements into a known structure and scaling its cell"}, "ground_state": {"method": "r²SCAN", "program": "our DFT code", "energy_above_hull_meV_per_atom": 24, "magnetic_order": "none"}, "notes_on_the_results": {"notes": ["Within 1.5 eV of the Fermi level the density of states, per eV and atom and averaged over about 0.1 eV, is highest (0.32) at the lower end of that range. Within 1.5 eV of the Fermi level it is lowest (0.21) at the upper end of that range.", "The remaining notes are on the crystal's structure and ground state.", "Another structure of this formula, one built by analogy with a form of Ag₃Al, in space group R3, lies 24 meV per atom below the crystal."]}, "run_times": {"this_property": ["Our DFT code, r²SCAN single point with density of states (8 atoms, 336 k-points, 2,184-point k-mesh for the density of states): 42 s on 16 vCPUs (Intel Xeon)."]}}